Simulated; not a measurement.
{"formula": "Li2Sb4S7", "space_group": "P-1", "property": "Bader charges", "method": {"name": "r²SCAN+rVV10, with Bader's analysis of the density", "program": "our DFT code", "known_error": "In our tests on over 100 crystals, our DFT code's and VASP's mean charges of an element differed by 0.01 e in the median, and by about 0.3 e at most, in perchlorates, where our DFT code's match a calculation with all the electrons."}, "notes": ["Sites are numbered by element in the order of the structure's list, and are given only where an element's atoms differ by 0.05 e or more.", "A Bader charge is not an oxidation state: in a salt it's usually smaller, and in an alloy it also counts how the atoms share the space.", "Our own script averages the atoms' charges, and gives any maximum of the density on a bond between two like atoms of a non-metal or metalloid to those atoms.", "The values leave out spin–orbit coupling.", "The remaining notes are on the crystal's structure and ground state.", "The gap in r²SCAN+rVV10 is typically 20 to 30% too narrow, by our tests."], "structure": {"cell": {"a": 6.968, "b": 8.816, "c": 10.225, "alpha": 86.68, "beta": 86.1, "gamma": 79.65}, "sites": [["Li", "2i", 0.1459, 0.3207, 0.3835], ["Li", "2i", 0.1483, 0.8175, 0.8662], ["Sb", "2i", 0.0212, 0.7366, 0.2445], ["Sb", "2i", 0.2696, 0.8868, 0.5395], ["Sb", "2i", 0.39, 0.4764, 0.6953], ["Sb", "2i", 0.4631, 0.9282, 0.1666], ["S", "2i", 0.0369, 0.0746, 0.3286], ["S", "2i", 0.0487, 0.5265, 0.803], ["S", "2i", 0.1881, 0.6304, 0.4467], ["S", "2i", 0.2421, 0.0408, 0.9718], ["S", "2i", 0.295, 0.1912, 0.6249], ["S", "2i", 0.4545, 0.6572, 0.1064], ["S", "2i", 0.468, 0.7442, 0.7301]], "relaxed_in": "r²SCAN+rVV10", "starting_structure": "a guess, made by putting other elements into another crystal's structure, and relaxing or resizing it with learned potentials"}, "values": {"mean_charges_e": {"Li": 0.91, "Sb": 1.25, "S": -0.97}, "charges_of_unlike_sites_e": {"S1": -1.07, "S2": -0.96, "S3": -0.99, "S4": -0.98, "S5": -0.97, "S6": -0.82, "S7": -1.01}, "mean_basin_volumes_Å3": {"Li": 4.1, "Sb": 21.8, "S": 30.2}}, "ground_state": {"method": "r²SCAN+rVV10", "program": "our DFT code", "energy_above_hull_meV_per_atom": 37, "magnetic_order": "none"}, "run_times": {"this_property": ["Our DFT code, r²SCAN+rVV10 single point with Bader charges (26 atoms, 72 k-points): 52 s on 16 vCPUs (Intel Xeon)."]}}